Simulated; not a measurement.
{"film": "amorphous Ga–Zn oxide (Ga:Zn = 1:1)", "defect": "an added N₂ molecule", "series": "N₂ molecules in amorphous Ga–Zn oxide (Ga:Zn = 1:1), from site to site", "method": "Plane-wave PAW DFT in our DFT code, at the one k-point (¼, ¼, ¼) and at the film's own fixed lattice. r²SCAN found the structures, with the middle of a smooth cutoff at 330 eV in the searches and then at 540 eV. HSE06, DD-PBE0 and HISS are single points at those structures, at 510 eV. DD-PBE0 has 1/ε∞ = 0.306 of exact exchange, by the film's calculated ε∞, and HISS is a double range-separated hybrid. An even number of electrons was relaxed without spin, and then tested for a lower magnetic state in r²SCAN, but not in the hybrids. \"HSE06, relaxed\" is no single point, but has each structure converged again in HSE06. At each charge DFT relaxed starting structures about the site. Where a first round of those gave a form of the wanted sort, with an even number of electrons, a learned potential proposed more. The lowest form of that sort was taken, which needn't be the lowest in the cell. Where hops were searched, it then settled, step by step, into any lower minimum that it reaches with its charge kept, either over less than 0.2 eV or, if that minimum is no hop away, by a way no higher than its lowest hop. The film wasn't annealed about it. Only whole, neutral N₂ was searched. The first starts lay within about 3.5 Å of the chosen O, and were followed wherever they relaxed to. No dispersion correction was added, which would lower a molecule's energy in the film. Its turning and rattling are treated as harmonic vibrations, which is crude in a wide void. A formation energy counts from the free molecule at rest. The edges are from a 2×2×2 mesh through Γ. Electrons that spread over more than a quarter of the atoms are the band's, and give no value. Atoms' charges and spins, lengths and harmonic wavenumbers are r²SCAN's, the last with all but the defect's own atoms held. A free energy adds the ideal gases, those atoms' modes and an O₂'s spin states, less the chosen O's three modes for each O of the film that those atoms include or replace, and no other change in the film's vibrations or edges. To see whether the glass itself had relaxed, each of r²SCAN's forms was undone and relaxed, which can miss a gain. A form one hop away wasn't, and may include one. It's the end of a hop that was recorded, and others may end lower. In, Ga and Zn count as bonded to O, F or N within 2.65, 2.35 and 2.5 Å, and to Cl within 0.35 more. Two anions are bonded within 2.1 Å, or 2.3 with Cl. A metal's count of O leaves out an added O₂. Its bond to O is broken or made if it passes that length by 0.15 Å on both sides. Coordinates are in Å from the middle of the defect's anions, or from the O that has most of a lone hole, as are a form's distances to the chosen site and to other forms. The film's change leaves out any atom that is added or taken out, with its bonds.", "film's_making": "The film is modelled by 8 cubic, periodic and stoichiometric cells of 162 atoms, with no surface and no hydrogen of their own. A learned potential cooled each from a melt, at 10 K/ps from 1,900 to 700 K, at no pressure. r²SCAN relaxed the cells to zero pressure, though a cube keeps a shear stress of about 1 GPa, and aged them: it put a vacancy (neutral, and +2) or a proton at each O, or a hydride beside each metal atom, relaxed, undid that and relaxed again, and kept any form that was over 0.04 eV lower with no O–O or metal–metal bond. A wider search can still find lower ones. A sputtered or ALD film isn't made so, and its structure may differ.", "known_errors": "At 30 sites of ten such defects in three compositions, r²SCAN's search was repeated with up to twice the starts and other random shakes. Of their 55 forms, 51 kept their energy within 0.05 eV. The other four differed by 0.3 to 0.5 eV (20 to 35% of r²SCAN's mean gap), two each way, so a search can miss a lower form. In cells four times as large, relaxed again in r²SCAN at the lower cutoff and with no new search, 55 formation energies moved by 0.13 eV, and 39 levels by 0.12 (root mean squares; both about 9% of that gap). Those of charged added O, of two holes and of two trapped electrons moved by up to 0.5. At the same structures, 16 r²SCAN levels differed in VASP by 0.04 eV, and 47 formation energies by 0.08 (root mean squares; 3 and 6% of that gap).", "lab_check": "No energy or level of this defect in an amorphous film was compared with a measurement, so those and their trends with composition are unchecked.", "cell": {"atoms": "Ga36 Zn36 O90", "side_Å": 12.53, "film's_density_g/cm³": 5.17}, "site": "cell 2, site 75, an O that was chosen beside its cell's widest void", "cell's_gap_eV": {"r²SCAN": 1.89, "HSE06": 3.14, "DD-PBE0": 4.41, "HISS": 4.07, "HSE06, relaxed": 3.17}, "charges": [{"charge": "0", "starting_structures": "26", "it_is": "an N₂ molecule", "bonds": ["N–N at 1.096 Å"], "its_anions": [{"atom": "N", "its_metals_(and_how_many_O_each_has)": "Zn at 2.42 Å (4 O)", "Bader_charge_e": -0.08}, {"atom": "N", "its_metals_(and_how_many_O_each_has)": "none", "Bader_charge_e": -0.01}], "from_the_chosen_site_Å": 2.7, "film's_change": {"furthest_move": "Zn by 0.46 Å", "bonds_broken": "1 Zn–O", "bonds_made": "1 Zn–O"}, "atoms_within_3.5_Å_xyz": "N 0.53 0.06 0.11; N -0.53 -0.06 -0.11; O -0.15 -0.06 2.75; Zn 2.44 0.77 -1.20; O 1.27 -0.01 -2.57; Zn 0.60 -2.77 0.46; Zn -2.14 1.86 -0.51; O -1.29 -2.59 0.71; Zn -1.11 1.50 2.34; Zn -0.68 0.36 -2.92; O -1.16 1.95 -2.08; Zn 1.81 -0.25 2.52; O -2.81 1.15 1.13; O -0.17 2.92 1.39; O -2.07 -1.09 -2.30; O 1.96 -2.04 1.67; O 2.08 2.63 -0.52; O 1.90 -2.70 -1.06", "its_own_atoms'_wavenumbers_cm⁻¹": [2361, 217, 197, 189, 157, 118], "formation_energy_eV": {"r²SCAN": 0.53, "HSE06": 0.96, "DD-PBE0": 0.91, "HISS": 0.86, "HSE06, relaxed": 0.95}, "to_add_for_a_free_energy_eV": {"against": "1 bar of N₂", "100 °C": 0.59}}], "note_on_the_runs": "A run of rough relaxations has up to four, with the time of all and the steps of the longest.", "run_times": ["rough r²SCAN relaxations of a search, in our DFT code, 9 runs (162 to 164 atoms): 56 to 1,072 s each on 4 vCPUs (AMD EPYC, Intel Xeon).", "relaxations with a learned potential, and not DFT (164 atoms): 7 s on one shared H100.", "r²SCAN relaxation and single point, in our DFT code, 2 runs (162 to 164 atoms): 229 to 280 s each on 8 vCPUs (AMD EPYC, Intel Xeon).", "single points in HSE06, DD-PBE0, HISS, with the search for lower states, in our DFT code, 2 runs (162 to 164 atoms): 36 to 49 s each on one H100.", "HSE06 relaxation and single point, in our DFT code, 2 runs (162 to 164 atoms): 22 to 23 s each on one H100.", "r²SCAN force constants by finite differences, in our DFT code, 2 runs (162 to 164 atoms): 173 to 449 s each on 8 vCPUs (AMD EPYC).", "the molecule N₂ in each method, with its modes, in our DFT code (2 atoms): 127 s on 8 vCPUs (AMD EPYC).", "single points in r²SCAN, HSE06, DD-PBE0, HISS, with the search for lower states, in our DFT code (162 atoms): 104 s on one H100.", "single points in HSE06, with the search for lower states, in our DFT code (162 atoms): 36 s on one H100."]}